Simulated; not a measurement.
{"material": "amorphous Al₆₂Si₃₈ oxynitride with 31% N", "family": "silicate, aluminate and oxynitride glasses", "design": {"Al": 62, "Mg": 0, "Sr": 0, "La": 0, "Y": 0, "Sc": 0, "Ta": 0, "Ti": 0, "nitrogen": 31}, "nominal_atomic_percent": {"Al": 25.17, "Si": 15.43, "O": 40.99, "N": 18.41}, "method": "One small cell of this glass, which a learned potential quenched from the melt. r²SCAN in the DFT code relaxed the atoms without spin, in a cell whose volume the potential had set, and HSE06 was run on the result. A gap lies between a cell's highest filled and lowest empty levels at Γ, so tail and defect states count. The formation energy is from the elements' crystals and O₂ and N₂ molecules, with no correction. The quench is many orders of magnitude faster than any real melt's, and the glass has no hydrogen or pores, so a deposited film may be denser or lighter. This composition may crystallise, unmix or lose nitrogen when it is really melted.", "check_against_measurements": "None of these values has been checked against measurements.", "atoms_in_the_cell": {"Al": 20, "N": 14, "O": 33, "Si": 12}, "shows_crystalline_order": false, "formation_energy_ev_per_atom": -2.397, "r2scan_gap_ev": 3.204, "hse06_gap_ev": 4.1, "relaxation": {"converged": true, "steps": 5, "energy_change_ev": -0.092, "largest_force_left_ev_per_angstrom": 0.032}, "structure_from_the_learned_potential": {"cubic_cell_side_angstrom": 9.771, "positions_angstrom": {"Al": [[0.462, 0.183, 9.545], [3.356, 7.571, 7.478], [9.537, 7.122, 0.875], [7.106, 1.775, 2.694], [9.536, 9.586, 3.038], [6.194, 6.541, 6.099], [3.495, 1.35, 6.165], [7.818, 2.208, 0.125], [3.847, 4.553, 5.758], [5.58, 9.505, 1.531], [4.142, 2.29, 3.463], [6.15, 1.286, 7.599], [5.116, 6.591, 3.314], [5.783, 9.68, 4.632], [8.224, 2.234, 5.264], [7.478, 7.906, 3.4], [6.022, 4.397, 8.255], [7.892, 4.495, 3.185], [0.549, 2.335, 7.656], [2.56, 0.13, 2.074]], "N": [[1.565, 1.313, 6.074], [6.821, 6.072, 2.716], [6.741, 9.303, 7.977], [7.028, 8.056, 5.328], [9.25, 1.585, 8.963], [6.984, 1.022, 5.903], [2.595, 1.338, 3.412], [5.741, 5.068, 0.226], [9.125, 5.14, 4.689], [2.396, 6.269, 8.349], [7.05, 5.11, 6.84], [3.996, 0.527, 0.943], [1.769, 8.184, 6.815], [5.997, 7.853, 0.519]], "O": [[4.258, 4.442, 7.536], [0.267, 8.08, 9.152], [5.162, 7.106, 7.473], [6.828, 0.994, 1.056], [6.622, 2.712, 8.561], [1.401, 3.535, 3.963], [2.177, 5.038, 5.791], [5.494, 1.145, 3.312], [7.256, 3.069, 4.062], [0.73, 9.013, 4.378], [4.073, 8.798, 8.587], [9.597, 6.033, 7.271], [4.862, 5.903, 4.971], [2.002, 0.628, 8.809], [1.733, 3.529, 8.018], [0.777, 0.154, 1.557], [1.263, 6.297, 1.159], [8.217, 6.157, 0.349], [3.233, 4.175, 0.214], [9.532, 1.606, 4.117], [1.745, 6.148, 3.641], [3.875, 5.951, 2.118], [4.314, 1.434, 7.868], [8.964, 7.932, 2.36], [4.079, 2.852, 5.237], [2.785, 8.203, 2.388], [7.769, 0.078, 3.305], [5.593, 8.374, 3.153], [4.354, 9.704, 5.642], [9.084, 3.246, 6.542], [4.669, 3.554, 2.391], [7.947, 3.173, 1.723], [9.214, 9.378, 6.642]], "Si": [[7.603, 9.252, 6.485], [6.717, 6.302, 0.912], [0.939, 9.352, 5.929], [3.566, 0.544, 9.118], [0.949, 7.073, 7.875], [1.087, 5.017, 4.569], [2.321, 6.698, 2.267], [8.682, 4.953, 6.382], [4.433, 4.578, 1.189], [5.69, 8.215, 8.67], [1.366, 1.951, 4.361], [2.792, 4.629, 8.472]]}}, "structure_relaxed_by_dft": {"cubic_cell_side_angstrom": 9.771, "positions_angstrom": {"Al": [[0.459, 0.181, 9.546], [3.35, 7.567, 7.485], [9.536, 7.123, 0.876], [7.094, 1.8, 2.696], [9.532, 9.579, 3.044], [6.19, 6.554, 6.1], [3.484, 1.327, 6.151], [7.822, 2.215, 0.131], [3.845, 4.545, 5.756], [5.581, 9.507, 1.533], [4.121, 2.287, 3.44], [6.161, 1.284, 7.597], [5.111, 6.595, 3.301], [5.806, 9.697, 4.637], [8.242, 2.229, 5.259], [7.477, 7.904, 3.403], [6.019, 4.406, 8.251], [7.889, 4.487, 3.183], [0.555, 2.324, 7.666], [2.558, 0.13, 2.078]], "N": [[1.555, 1.305, 6.062], [6.825, 6.08, 2.712], [6.712, 9.293, 7.952], [7.006, 8.064, 5.322], [9.249, 1.585, 8.971], [7.004, 1.028, 5.917], [2.588, 1.328, 3.419], [5.744, 5.067, 0.223], [9.138, 5.148, 4.685], [2.392, 6.262, 8.361], [7.056, 5.136, 6.852], [3.998, 0.536, 0.946], [1.76, 8.171, 6.813], [6.014, 7.852, 0.517]], "O": [[4.256, 4.438, 7.535], [0.255, 8.066, 9.142], [5.161, 7.088, 7.487], [6.848, 0.991, 1.071], [6.617, 2.721, 8.567], [1.431, 3.548, 4.003], [2.199, 5.079, 5.797], [5.492, 1.155, 3.311], [7.262, 3.073, 4.074], [0.734, 8.989, 4.367], [4.069, 8.797, 8.593], [9.603, 6.01, 7.281], [4.865, 5.912, 4.968], [1.999, 0.633, 8.823], [1.738, 3.525, 8.013], [0.778, 0.13, 1.558], [1.262, 6.315, 1.157], [8.231, 6.122, 0.364], [3.228, 4.146, 0.213], [9.542, 1.612, 4.101], [1.744, 6.171, 3.641], [3.874, 5.952, 2.111], [4.306, 1.425, 7.855], [8.946, 7.938, 2.356], [4.056, 2.848, 5.227], [2.817, 8.206, 2.393], [7.761, 0.083, 3.335], [5.597, 8.378, 3.148], [4.347, 9.706, 5.601], [9.083, 3.257, 6.546], [4.675, 3.563, 2.393], [7.927, 3.192, 1.732], [9.211, 9.338, 6.622]], "Si": [[7.6, 9.251, 6.481], [6.727, 6.299, 0.913], [0.936, 9.343, 5.915], [3.562, 0.547, 9.122], [0.948, 7.063, 7.873], [1.112, 5.035, 4.582], [2.318, 6.714, 2.263], [8.685, 4.954, 6.372], [4.429, 4.579, 1.179], [5.675, 8.209, 8.675], [1.365, 1.964, 4.356], [2.786, 4.623, 8.479]]}}, "run_times": ["a learned potential's quench at 7 K/ps in LAMMPS, 4 melts to a run, 4 runs (399 atoms): 3,775 to 6,707 s each on 4 vCPUs (AMD EPYC).", "a learned potential's quench of 6 small cells in LAMMPS (81 atoms): 365 s on 4 vCPUs (AMD EPYC).", "r²SCAN relaxation, 6 runs (79 to 81 atoms): 22 to 42 s each on 16 vCPUs (Intel Xeon).", "r²SCAN single point, 6 runs (79 to 81 atoms): 8 to 13 s each on 16 vCPUs (Intel Xeon).", "HSE06 single point, 6 runs (79 to 81 atoms): 20 to 28 s each on 16 vCPUs (Intel Xeon)."]}